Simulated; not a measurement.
{"series": "Wet etching by HF₂⁻ with NH₄⁺, with 3 further water molecules: MH₃–M′H₃", "what_changes": "the elements M and M′", "about": "These values are gathered from the members' own records, and the series may have further members that aren't given here. A pair of members is compared in the methods that have both. The methods disagree on it if two put it in opposite orders, each by more than any stated margin, and it's otherwise too close to tell if one is within that margin. Signs are counted likewise. A percentage is null where the mean size is within the margin. Agreement between methods doesn't show that they're right.", "quantities": [{"quantity": "the free-energy barrier at 25 °C, in kJ/mol, as the largest rise from the separate reactants, their complex or an intermediate", "methods_and_checks": ["Each cluster is a free molecule, whose name gives the bond that breaks after a dash, or as atoms 1 and 2 of its SMILES, and one step's rate isn't a film's etch rate. The functionals' values are def2-TZVPD single points by PySCF 2.15.1, in SMD water unless another continuum is named, on B3LYP-D4's structures, which a learned potential proposed, and with B3LYP-D4's vibrations. Any CCSD(T) is Psi4 1.11's DLPNO, with MP2's correction to the basis limit and ωB97M-V's solvation. The separate reactants are the cluster alone, and the etchant with its waters, each at 1 mol/L but for water, which is pure. Every method's barrier is along the path whose top is the lowest found by ωB97M-V, though it may start from a minimum beside that path, and every method's highest free energy is on that same path, which needn't be the lowest by the other methods. These calculations missed their check against measurements. ωB97M-V's barriers are 13 kJ/mol (17%) off on average for molecules in water, and order 49 of 53 clearly different pairs rightly, but its differences are about as far off as the measured ones are large. Against films' etch rates it's 27 kJ/mol (30%) off for Si, Ge and their compounds, and 44 (54%) too low for metals' oxides. It orders only 24 of 35 clear pairs of films rightly, and wrongly makes nitride faster than silica in dilute HF, and Ge slower than Si in H₂O₂.", "The etchant's parts start together, and the cost of bringing them together from a dilute bath is left out."], "members": [{"member": "SiH₃–SiH₃", "note": "Associative. Its zero leaves out the coming together of HF₂⁻ and NH₄⁺ from a dilute bath, whose free energy is +11 kJ/mol by ωB97M-V at 1 mol/L, from three waters round each.", "ωB97M-V": 103.0, "PBE0-D3(BJ)": 104.6, "r²SCAN-D4": 104.6, "LC-ωPBE-D3(BJ)": 114.7, "CCSD(T)": 109.3, "ωB97M-V in C-PCM": 107.9}, {"member": "SiH₃–GeH₃", "note": "Associative. Its zero leaves out the coming together of HF₂⁻ and NH₄⁺ from a dilute bath, whose free energy is +11 kJ/mol by ωB97M-V at 1 mol/L, from three waters round each. Its record lists a doubt.", "ωB97M-V": 81.1, "PBE0-D3(BJ)": 88.6, "r²SCAN-D4": 83.3, "LC-ωPBE-D3(BJ)": 102.7, "ωB97M-V in C-PCM": 83.7}, {"member": "GeH₃–SiH₃", "note": "Direct. Its zero leaves out the coming together of HF₂⁻ and NH₄⁺ from a dilute bath, whose free energy is +11 kJ/mol by ωB97M-V at 1 mol/L, from three waters round each.", "ωB97M-V": 161.5, "PBE0-D3(BJ)": 163.0, "r²SCAN-D4": 158.0, "LC-ωPBE-D3(BJ)": 172.0, "ωB97M-V in C-PCM": 170.5}, {"member": "GeH₃–GeH₃", "note": "Direct. Its zero leaves out the coming together of HF₂⁻ and NH₄⁺ from a dilute bath, whose free energy is +11 kJ/mol by ωB97M-V at 1 mol/L, from three waters round each.", "ωB97M-V": 145.9, "PBE0-D3(BJ)": 152.9, "r²SCAN-D4": 143.7, "LC-ωPBE-D3(BJ)": 157.8, "ωB97M-V in C-PCM": 155.1}], "agreement": {"margin": 4.0, "all methods": {"on_each_member's_sign": {"agree": 4, "disagree": 0}, "on_each_pair's_order": {"agree": 6, "disagree": 0}}, "PBE0-D3(BJ) against ωB97M-V": {"on_each_member's_sign": {"agree": 4, "disagree": 0}, "on_each_pair's_order": {"agree": 6, "disagree": 0}, "mean_difference": 4.4, "mean_absolute_difference_as_percent_of_the_mean_size": 3.6, "mean_absolute_difference_in_changes_between_members_as_percent_of_their_mean_size": 8.2}, "r²SCAN-D4 against ωB97M-V": {"on_each_member's_sign": {"agree": 4, "disagree": 0}, "on_each_pair's_order": {"agree": 6, "disagree": 0}, "mean_difference": -0.475, "mean_absolute_difference_as_percent_of_the_mean_size": 1.9, "mean_absolute_difference_in_changes_between_members_as_percent_of_their_mean_size": 7.4}, "LC-ωPBE-D3(BJ) against ωB97M-V": {"on_each_member's_sign": {"agree": 4, "disagree": 0}, "on_each_pair's_order": {"agree": 6, "disagree": 0}, "mean_difference": 13.9, "mean_absolute_difference_as_percent_of_the_mean_size": 11.3, "mean_absolute_difference_in_changes_between_members_as_percent_of_their_mean_size": 11.8}, "ωB97M-V in C-PCM against ωB97M-V": {"on_each_member's_sign": {"agree": 4, "disagree": 0}, "on_each_pair's_order": {"agree": 6, "disagree": 0}, "mean_difference": 6.43, "mean_absolute_difference_as_percent_of_the_mean_size": 5.2, "mean_absolute_difference_in_changes_between_members_as_percent_of_their_mean_size": 8.4}}}, {"quantity": "the path's highest free energy above the separate reactants at 25 °C, in kJ/mol", "methods_and_checks": ["Each cluster is a free molecule, whose name gives the bond that breaks after a dash, or as atoms 1 and 2 of its SMILES, and one step's rate isn't a film's etch rate. The functionals' values are def2-TZVPD single points by PySCF 2.15.1, in SMD water unless another continuum is named, on B3LYP-D4's structures, which a learned potential proposed, and with B3LYP-D4's vibrations. Any CCSD(T) is Psi4 1.11's DLPNO, with MP2's correction to the basis limit and ωB97M-V's solvation. The separate reactants are the cluster alone, and the etchant with its waters, each at 1 mol/L but for water, which is pure. Every method's barrier is along the path whose top is the lowest found by ωB97M-V, though it may start from a minimum beside that path, and every method's highest free energy is on that same path, which needn't be the lowest by the other methods. These calculations missed their check against measurements. ωB97M-V's barriers are 13 kJ/mol (17%) off on average for molecules in water, and order 49 of 53 clearly different pairs rightly, but its differences are about as far off as the measured ones are large. Against films' etch rates it's 27 kJ/mol (30%) off for Si, Ge and their compounds, and 44 (54%) too low for metals' oxides. It orders only 24 of 35 clear pairs of films rightly, and wrongly makes nitride faster than silica in dilute HF, and Ge slower than Si in H₂O₂.", "The etchant's parts start together, and the cost of bringing them together from a dilute bath is left out."], "members": [{"member": "SiH₃–SiH₃", "ωB97M-V": 103.0, "PBE0-D3(BJ)": 104.6, "r²SCAN-D4": 104.6, "LC-ωPBE-D3(BJ)": 114.7, "CCSD(T)": 109.3, "ωB97M-V in C-PCM": 107.9}, {"member": "SiH₃–GeH₃", "ωB97M-V": 81.1, "PBE0-D3(BJ)": 88.6, "r²SCAN-D4": 83.3, "LC-ωPBE-D3(BJ)": 102.7, "ωB97M-V in C-PCM": 83.7}, {"member": "GeH₃–SiH₃", "ωB97M-V": 161.5, "PBE0-D3(BJ)": 163.0, "r²SCAN-D4": 158.0, "LC-ωPBE-D3(BJ)": 172.0, "ωB97M-V in C-PCM": 170.5}, {"member": "GeH₃–GeH₃", "ωB97M-V": 145.9, "PBE0-D3(BJ)": 152.9, "r²SCAN-D4": 143.7, "LC-ωPBE-D3(BJ)": 157.8, "ωB97M-V in C-PCM": 155.1}], "agreement": {"margin": 4.0, "all methods": {"on_each_member's_sign": {"agree": 4, "disagree": 0}, "on_each_pair's_order": {"agree": 6, "disagree": 0}}, "PBE0-D3(BJ) against ωB97M-V": {"on_each_member's_sign": {"agree": 4, "disagree": 0}, "on_each_pair's_order": {"agree": 6, "disagree": 0}, "mean_difference": 4.4, "mean_absolute_difference_as_percent_of_the_mean_size": 3.6, "mean_absolute_difference_in_changes_between_members_as_percent_of_their_mean_size": 8.2}, "r²SCAN-D4 against ωB97M-V": {"on_each_member's_sign": {"agree": 4, "disagree": 0}, "on_each_pair's_order": {"agree": 6, "disagree": 0}, "mean_difference": -0.475, "mean_absolute_difference_as_percent_of_the_mean_size": 1.9, "mean_absolute_difference_in_changes_between_members_as_percent_of_their_mean_size": 7.4}, "LC-ωPBE-D3(BJ) against ωB97M-V": {"on_each_member's_sign": {"agree": 4, "disagree": 0}, "on_each_pair's_order": {"agree": 6, "disagree": 0}, "mean_difference": 13.9, "mean_absolute_difference_as_percent_of_the_mean_size": 11.3, "mean_absolute_difference_in_changes_between_members_as_percent_of_their_mean_size": 11.8}, "ωB97M-V in C-PCM against ωB97M-V": {"on_each_member's_sign": {"agree": 4, "disagree": 0}, "on_each_pair's_order": {"agree": 6, "disagree": 0}, "mean_difference": 6.43, "mean_absolute_difference_as_percent_of_the_mean_size": 5.2, "mean_absolute_difference_in_changes_between_members_as_percent_of_their_mean_size": 8.4}}}]}